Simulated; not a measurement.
{"title": "Diffusion of Au through HfN, as an interstitial", "series": ["Au in conducting nitrides, between the sites", "Guests in HfN, between the sites"], "method": "Plane-wave PAW DFT in our DFT code, in a neutral periodic cell of the ideal crystal, of fixed size, at 0 K, with no zero-point energy or spin–orbit coupling. The learned potential PET-OMat-S 1.0 proposed starting structures, and gives none of the values. r²SCAN relaxed them with quicker settings: a 2×2×2 k-mesh, a smearing of 0.2 eV, coarser grids, larger cores for a host's late metals, and plane waves that fade out around 390 eV. r²SCAN's energies are single points at those structures, on a 6×6×6 mesh (interpolated from a coarser one) with that cutoff at 510 eV and a search for lower electronic and magnetic states, and are extrapolated from a smearing of 0.1 eV to none. PBEsol, RPBE and optB86b-vdW gave single points on the coarse mesh, with spin only where r²SCAN has moments and with those structures stretched to each one's own lattice, and take r²SCAN's correction for the mesh.", "search": "The potential found 12 forms and tried 71 paths between them. r²SCAN then made 18 relaxations, screened the saddles that could matter by single points, and made 8 climbing-image elastic bands, from bent starts. No saddle's vibrations were calculated. The search lets the guest push out a host atom that stays near, but adds no other defect to the ideal crystal. This is diffusion through the perfect lattice, while in a real film grain boundaries are often much faster.", "definitions": "The migration barrier is the highest saddle of the lowest path found on which the guest can travel without end, over the defect's lowest form. The highest saddle over the guest's own element is the solution energy plus the barrier. The guest comes from face-centred cubic Au. A relaxation volume is by how much the defect would swell a free crystal, and directions are on the conventional cell's three axes.", "known_errors": "Interstitials' barriers in compounds haven't been checked against measurements. In tests, a final mesh 1.6 times as dense moved 9 barriers by 0.01 eV on average (0.4% of their size, and 0.03 eV at most), and 21 vacancies' formation energies by 0.03 eV on average (1.4% of their size, and 0.13 eV at most). Cells of twice the size moved 14 barriers by 0.09 eV on average (3.0% of their size, and 0.39 eV at most), and 12 vacancies' formation energies by 0.07 eV on average (2.3% of their size, and 0.29 eV at most). VASP in our DFT code's place moved 7 barriers by 0.01 eV on average (0.3% of their size, and 0.02 eV at most), and 4 vacancies' formation energies by 0.01 eV on average (0.3% of their size, and 0.02 eV at most). The search can miss a lower path or form. Of 53 routes that a test searched again, twice as hard and with other potentials, 4 ended with a saddle or a resting form over 0.1 eV lower, and 2 with one that much higher, by up to 23% of the barrier. ", "host": {"name": "HfN", "structure": "rock salt", "space_group": "Fm-3m (225)", "r²SCAN lattice constants, Å": [4.526, 4.526, 4.526], "r²SCAN bulk modulus, GPa": 282, "supercell": "128 sites, at least 12.8 Å from their images", "formation energy, eV per atom": {"r²SCAN": -1.88, "PBEsol": -1.88, "RPBE": -1.46, "optB86b-vdW": -1.88}, "r²SCAN mean Bader charges, e": {"Hf": 2.02, "N": -2.02}, "r²SCAN chemical potentials, in eV from the pure elements'": {"Hf-rich (where N vacancies cost nothing)": {"Hf": -0.43, "N": -3.33}, "N-rich (where Hf vacancies cost nothing)": {"Hf": -1.31, "N": -2.44}}}, "values": {"migration barrier, eV": {"r²SCAN": 2.86, "PBEsol": 2.58, "RPBE": 2.67, "optB86b-vdW": 2.67}, "solution energy, eV": {"r²SCAN": 10.38, "PBEsol": 10.57, "RPBE": 9.82, "optB86b-vdW": 10.35}, "highest saddle over the guest's own element, eV": {"r²SCAN": 13.24, "PBEsol": 13.15, "RPBE": 12.49, "optB86b-vdW": 13.02}, "directions": "That barrier is for travel in all three dimensions.", "with the guest never resting on a host atom's site": {"lowest such form over the lowest of all, eV": {"r²SCAN": 2.76, "PBEsol": 2.51, "RPBE": 2.6, "optB86b-vdW": 2.58}, "migration barrier from that form, eV": {"r²SCAN": 0.1, "PBEsol": 0.07, "RPBE": 0.07, "optB86b-vdW": 0.08}}, "agreement": "r²SCAN, PBEsol, RPBE and optB86b-vdW put the migration barrier from 2.58 to 2.86 eV, a spread of 10% of r²SCAN's value."}, "rates": {"about": "Each is log₁₀ of a rate in s⁻¹, as ν exp(−E/kT) with that functional's energy. ν is 1.6 THz, the frequency in a sine-shaped well of the limiting hop's r²SCAN height, length and mass. That leaves out the entropy and the number of equivalent hops, which can add two or more decades, and an error of 0.1 eV is 0.75 decades at 400 °C.", "one interstitial's passages over the highest saddle": {"100 °C": {"r²SCAN": -26.5, "PBEsol": -22.7, "RPBE": -23.9, "optB86b-vdW": -23.8}, "400 °C": {"r²SCAN": -9.2, "PBEsol": -7.1, "RPBE": -7.8, "optB86b-vdW": -7.8}, "800 °C": {"r²SCAN": -1.2, "PBEsol": 0.1, "RPBE": -0.4, "optB86b-vdW": -0.3}}}, "the lowest form, in r²SCAN": {"form": "The guest is on a site of N, 0.15 Å from its centre. An atom of N (2.1 Å from the guest) lies off the sites, 2.0 Å from an atom of Hf.", "guest's nearest atoms' distances, Å": {"N": [2.05], "Hf": [2.45, 2.45, 2.45, 2.58, 2.58, 2.58]}, "guest's Bader charge, e": -1.34, "guest's Bader volume, Å³": 19.3, "guest's moment, μB": 0.0, "relaxation volume, Å³": 29.8, "atoms around the guest (x y z from it, Å)": "N 1.19 1.19 -1.18; Hf -2.45 0.08 -0.08; Hf 0.08 -2.45 -0.08; Hf 0.08 0.08 2.45; Hf 0.10 0.09 -2.57; Hf 2.57 0.10 -0.09; Hf 0.10 2.57 -0.09; N -2.22 -2.22 -0.08; N 0.08 -2.23 2.22; N -2.23 0.08 2.22; N -2.19 0.09 -2.39; N 0.09 -2.19 -2.39; N 0.09 2.39 2.19; N 2.39 0.09 2.19; N -2.19 2.39 -0.09; N 2.39 -2.19 -0.09"}, "the highest saddle, in r²SCAN": {"on a hop in which": "the guest moves 1.14 Å", "guest's nearest atoms' distances, Å": {"N": [2.06, 2.06, 2.43, 2.44], "Hf": [2.35, 2.35, 2.55, 2.55]}, "guest's Bader charge, e": -0.17, "guest's Bader volume, Å³": 14.9, "guest's moment, μB": 0.0, "relaxation volume, Å³": 30.6, "atoms around the guest (x y z from it, Å)": "N 1.39 -1.38 -0.66; N -1.38 1.39 -0.66; Hf -1.56 -1.56 -0.81; Hf 1.57 1.57 -0.79; N -1.23 -1.23 1.71; N 1.24 1.24 1.70; Hf 1.27 -1.25 1.82; Hf -1.25 1.27 1.82; Hf 1.15 -1.14 -2.86; Hf -1.14 1.15 -2.86; N -1.15 -1.15 -2.88; N 1.16 1.16 -2.88"}, "path": {"about": "Energies here are r²SCAN's with the quicker settings, over form A, which is the lowest with the final ones. These hops can be repeated without end, and each round advances the guest by 2.26 Å along [0 1 0] on average.", "forms": {"A": {"energy, eV": 0.0, "form": "The guest is on a site of N, 0.15 Å from its centre. An atom of N (2.1 Å from the guest) lies off the sites, 2.0 Å from an atom of Hf."}, "B": {"energy, eV": 2.65, "form": "The guest lies off the sites, 1.6 Å from the nearest. Empty or shared sites: Hf (1.6 Å from the guest), Hf (1.6 Å from the guest). An atom of Hf (2.3 Å from the guest) lies off the sites, 2.04 Å from an atom of N. An atom of Hf (2.3 Å from the guest) lies off the sites, 2.04 Å from an atom of N."}, "C": {"energy, eV": 2.67, "form": "The guest lies off the sites, 1.95 Å from the nearest."}}, "hops": [{"from": "B", "to": "C", "in which": "the guest moves 1.14 Å", "top, eV": 2.8}, {"from": "C", "to": "B", "in which": "the guest moves 1.14 Å", "top, eV": 2.8}]}, "run_times": ["r²SCAN relaxation of the perfect supercell, in our DFT code (128 atoms): 129 s on 16 vCPUs (AMD EPYC).", "r²SCAN single points at the full cutoff, on the fine mesh with a search for lower electronic states, and on the coarse mesh, in our DFT code, 5 runs (128 to 129 atoms): 49 to 60 s each on one H100.", "single points in PBEsol, RPBE, optB86b-vdW, in our DFT code, 2 runs (128 to 129 atoms): 206 to 4,371 s each on 8 vCPUs (AMD EPYC, Intel Xeon).", "relaxations of a reference crystal or molecule in each functional, in our DFT code, 8 runs (1 to 2 atoms): 8 to 22 s each on 8 vCPUs (AMD EPYC, Intel Xeon).", "a search for forms and paths with the learned potential PET-OMat-S 1.0, which only proposes structures (129 atoms): 1,613 s on 8 vCPUs (Intel Xeon).", "a stretch of the search for the lowest path, which is many r²SCAN relaxations and elastic bands, in our DFT code, 4 runs (129 atoms): 2,172 to 3,519 s each on 16 vCPUs (AMD EPYC, Intel Xeon)."]}